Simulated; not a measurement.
{"property": "how strain changes a point defect's energies", "host": "rutile SnO2", "formula": "SnO2", "defect": "Co on a site of Sn", "symbol": "Co_Sn", "method": "Plane-wave PAW DFT, in a supercell of 120 sites with one k-point away from Γ, Gaussian smearing of 0.01 eV and no symmetry, at 0 K and without vibrations, dispersion or spin–orbit coupling. Each charge starts from its own lowest site, structure and spin, which a search of many sites, rebonded shapes and random moves had found in r²SCAN and HSE06, without strain. HSE06 relaxed the atoms to 0.005 eV/Å without strain, and to 0.01 at each strain of the series. DD-r²SCAN, r²SCAN and HSEsol each moved the atoms again, without strain. Each method has its own lattice and elastic constants, and its cutoff's middle is 510 eV in HSE06, 570 eV in DD-r²SCAN, 570 eV in r²SCAN and 570 eV in HSEsol. DD-r²SCAN is a dielectric-dependent global hybrid on r²SCAN, whose 24.3% of exact exchange is the inverse of r²SCAN's optical permittivity. G₀W₀ gives only the slope of the host's gap, on r²SCAN's orbitals and lattice and among 4×4×4 k-points, and warned that its gap or screening isn't converged. Each relaxed cell was searched for lower electronic states, with an open shell's net spin held. A strained one starts from the unstrained structure and magnetic order, so another form may come lower under strain. Dipoles come from the stress less the perfect supercell's, averaged over the defect's own symmetry. Charged formation energies have Kumagai and Oba's correction, with r²SCAN's static permittivity and its slope in the strain. Their dipoles take the band edge's own slope, in place of the program's estimated offset.", "known_error": "Against measurements, and as a share of their mean size, HSE06 missed the volumes of 12 dopants in Si, Ge, GaAs and diamond by 20% on average, the pressure shifts of 16 levels in Si, Ge, GaAs and InP by 19%, and the traceless dipoles of 6 defects in Si and diamond by 26%, with every clear sign right. Most of those levels' shifts are largely the band's own. No other host was checked, and so no oxide or nitride.", "definitions": "Strain and stress are positive in tension. The conventional cell's a lies along x and its b in the plane of x and y, and tensors are listed as xx, yy, zz, yz, xz and xy. The elastic dipole is minus the formation energy's slope in the strain, with the atoms' chemical potentials fixed. The relaxation volume is that energy's slope in the pressure, where 1 Å³ is 6.24 meV/GPa. It's the crystal's change of volume at a fixed number of sites. An atom's listed neighbours are only its nearest, and may leave out bonds that are over about a tenth longer. A charged defect's values depend on where its electrons go, and have the Fermi level tied to the valence band's top unless they name the conduction band. Where a strain splits either edge, dipoles and slopes take its mean, while the series takes the highest valence state and the lowest conduction one. Under biaxial strain the crystal is a film on the named plane with a free face, and under uniaxial stress a bar along the named direction with free sides, both by linear elasticity. The values hold only for the printed form and its copies under the host's symmetry. Any form on an unlike site or along an unlike bond wasn't strained, though it can lie close in energy and have slopes of the other sign.", "notes": ["At the charge +1 the other methods ended in other electronic states than HSE06's, perhaps through their starts, and HSE06's may not be its lowest.", "At the charge +1: Another spin lay close in the search, so the spin is uncertain.", "All the methods share a supercell and k-point that needn't have the host's symmetry. Where an unpaired electron has nearly equal orbitals to choose from, that can pick one or turn the dipole.", "In HSE06 the program doubted the state or energy of the charge +1 (changed_orbitals).", "DD-r²SCAN has no value for the charge +1, since its spin was shared out differently.", "In r²SCAN and HSEsol the dipole of the charge +1 has other axes than in HSE06, so that state has turned or taken another distortion.", "The series has no value for the charge +1 at any strain, since its run didn't start in the same electronic state."], "host_crystal": {"space_group": "P4_2/mnm", "a_b_c_Å": {"HSE06": [4.755, 4.755, 3.188], "DD-r²SCAN": [4.721, 4.721, 3.172], "r²SCAN": [4.76, 4.76, 3.201], "HSEsol": [4.718, 4.718, 3.172]}, "volume_per_atom_Å3": {"HSE06": 12.01, "DD-r²SCAN": 11.78, "r²SCAN": 12.08, "HSEsol": 11.77}, "bulk_modulus_GPa": {"HSE06": 206, "DD-r²SCAN": 227, "r²SCAN": 203, "HSEsol": 220}, "elastic_constants_in_HSE06_GPa": {"C11": 259, "C12": 173, "C13": 155, "C33": 454, "C44": 101, "C66": 206}, "band_gap_eV": {"HSE06": 2.94, "DD-r²SCAN": 4.32, "r²SCAN": 1.78, "HSEsol": 3.08}, "gap_under_pressure_meV_per_GPa": {"HSE06": 55.0, "DD-r²SCAN": 53.7, "r²SCAN": 53.5, "HSEsol": 53.4, "G₀W₀": 69.0}, "dipole_to_add_per_unit_charge_for_the_conduction_band_in_HSE06_eV": [10.5, 10.5, 15.2, 0.0, 0.0, 0.0]}, "states": [{"charge": 1, "net_spin_μB": 2, "structure_in_HSE06": {"point_group_within_0.04_Å": "mm2", "in_words": "One Co has 6 O at 1.80 to 1.99 Å, and lies on a site of Sn, which in the perfect crystal has 6 neighbours at a mean 2.06 Å. The largest moments, in μB, are 0.97 on Co and 0.81 on O.", "nearest_atoms_Å": ["Co 0.00 0.00 0.00", "O 1.28 1.27 0.00", "O -0.95 0.78 1.45", "O 0.78 -0.95 -1.45", "O 0.78 -0.95 1.45", "O -0.95 0.78 -1.45", "O -1.41 -1.40 0.00"]}, "Bader_charges_and_volumes_in_HSE06": "Co +1.77 e and 7.0 Å³; the perfect host's O -1.32 e and 13.1 Å³; the perfect host's Sn +2.64 e and 9.8 Å³", "elastic_dipole_eV": {"HSE06": [-11.4, -11.4, -12.8, 0.0, 0.0, 2.5], "r²SCAN": [-12.5, -12.5, -15.6, 0.0, 0.0, -2.0], "HSEsol": [-13.9, -13.9, -17.2, 0.0, 0.0, -2.1]}, "relaxation_volume_Å3": {"HSE06": -9.0, "r²SCAN": -10.3, "HSEsol": -10.6}, "relaxation_volume_with_the_Fermi_level_at_the_conduction_band_Å3": {"HSE06": -0.2, "r²SCAN": -1.8, "HSEsol": -2.0}, "slopes_of_the_formation_energy": {"meV_per_%_of_biaxial_strain": {"(0 0 1)": {"HSE06": 140, "r²SCAN": 142, "HSEsol": 158}}, "meV_per_%_of_strain_under_uniaxial_stress": {"[1 0 0]": {"HSE06": 29, "r²SCAN": 28, "HSEsol": 31}}}}, {"charge": 0, "net_spin_μB": 1, "structure_in_HSE06": {"point_group_within_0.04_Å": "mmm", "in_words": "One Co has 6 O at 1.91 to 1.92 Å, and lies on a site of Sn, which in the perfect crystal has 6 neighbours at a mean 2.06 Å. The largest moments, in μB, are 1.10 on Co.", "nearest_atoms_Å": ["Co 0.00 0.00 0.00", "O -1.35 -1.35 0.00", "O 1.35 1.35 0.00", "O -0.87 0.88 1.47", "O 0.87 -0.88 -1.47", "O 0.87 -0.88 1.47", "O -0.87 0.87 -1.47"]}, "Bader_charges_and_volumes_in_HSE06": "Co +1.79 e and 7.1 Å³", "elastic_dipole_eV": {"HSE06": [-13.1, -13.1, -15.9, 0.0, 0.0, -1.2], "DD-r²SCAN": [-13.7, -13.7, -16.8, 0.0, 0.0, -1.3], "r²SCAN": [-12.6, -12.6, -15.0, 0.0, 0.0, -1.0], "HSEsol": [-14.2, -14.2, -17.0, 0.0, 0.0, -1.2]}, "relaxation_volume_Å3": {"HSE06": -10.5, "DD-r²SCAN": -10.1, "r²SCAN": -10.3, "HSEsol": -10.7}, "slopes_of_the_formation_energy": {"meV_per_%_of_biaxial_strain": {"(0 0 1)": {"HSE06": 153, "DD-r²SCAN": 158, "r²SCAN": 149, "HSEsol": 165}}, "meV_per_%_of_strain_under_uniaxial_stress": {"[1 0 0]": {"HSE06": 32, "DD-r²SCAN": 32, "r²SCAN": 30, "HSEsol": 33}}}}, {"charge": -1, "net_spin_μB": 4, "structure_in_HSE06": {"point_group_within_0.04_Å": "mmm", "in_words": "One Co has 6 O at 2.00 to 2.03 Å, and lies on a site of Sn, which in the perfect crystal has 6 neighbours at a mean 2.06 Å. The largest moments, in μB, are 3.23 on Co, 0.12 on O, 0.12 on O and 0.10 on O.", "nearest_atoms_Å": ["Co 0.00 0.00 0.00", "O -1.42 -1.42 0.00", "O 1.42 1.42 0.00", "O -0.91 0.91 1.57", "O 0.91 -0.91 -1.57", "O 0.91 -0.91 1.57", "O -0.91 0.91 -1.57"]}, "Bader_charges_and_volumes_in_HSE06": "Co +1.86 e and 7.8 Å³", "elastic_dipole_eV": {"HSE06": [-4.6, -4.6, -6.0, 0.0, 0.0, 0.6], "DD-r²SCAN": [-5.0, -5.0, -6.3, 0.0, 0.0, 0.3], "r²SCAN": [-4.3, -4.3, -5.7, 0.0, 0.0, 0.6], "HSEsol": [-5.1, -5.1, -6.7, 0.0, 0.0, 0.5]}, "relaxation_volume_Å3": {"HSE06": -3.8, "DD-r²SCAN": -3.7, "r²SCAN": -3.6, "HSEsol": -3.9}, "relaxation_volume_with_the_Fermi_level_at_the_conduction_band_Å3": {"HSE06": -12.6, "DD-r²SCAN": -12.3, "r²SCAN": -12.2, "HSEsol": -12.5}, "slopes_of_the_formation_energy": {"meV_per_%_of_biaxial_strain": {"(0 0 1)": {"HSE06": 52, "DD-r²SCAN": 57, "r²SCAN": 47, "HSEsol": 55}}, "meV_per_%_of_strain_under_uniaxial_stress": {"[1 0 0]": {"HSE06": 11, "DD-r²SCAN": 11, "r²SCAN": 9, "HSEsol": 11}}}}], "levels": [{"transition": "(+1/0)", "notes": ["In r²SCAN it lies outside the gap."], "above_the_valence_band_eV": {"HSE06": 0.34, "r²SCAN": -0.06, "HSEsol": 0.17}, "growth_of_its_distance_from_the_valence_band_meV_per_GPa": {"HSE06": -9, "r²SCAN": 0, "HSEsol": -1}, "growth_of_its_distance_from_the_conduction_band_meV_per_GPa": {"HSE06": 64, "r²SCAN": 53, "HSEsol": 54}}, {"transition": "(0/-1)", "above_the_valence_band_eV": {"HSE06": 1.11, "DD-r²SCAN": 1.33, "r²SCAN": 1.1, "HSEsol": 1.31}, "growth_of_its_distance_from_the_valence_band_meV_per_GPa": {"HSE06": 42, "DD-r²SCAN": 40, "r²SCAN": 42, "HSEsol": 42}, "growth_of_its_distance_from_the_conduction_band_meV_per_GPa": {"HSE06": 13, "DD-r²SCAN": 14, "r²SCAN": 12, "HSEsol": 11}}], "agreement_of_the_methods": "Each of the defect's volumes and slopes has 3 to 4 methods. Of the 15 that aren't close to zero, they differ on the sign of 1 (the shift of (+1/0) from the valence band), and their range is a median 11% of the largest size. They differ on the order of the charges' volumes.", "series_in_HSE06": {"hydrostatic_pressure": {"volume_change_%": [-1.5, 0.0, 1.5], "pressure_GPa": [3.22, 0.0, -2.96], "band_gap_eV": [3.117, 2.944, 2.778], "charge_+1": {"change_in_formation_energy_meV": [null, 0, null], "the_same_at_the_conduction_band_meV": [null, 0, null], "mean_distance_from_Co_to_its_6_nearest_O_Å": [null, 1.9, null]}, "charge_0": {"change_in_formation_energy_meV": [-210, 0, 196], "mean_distance_from_Co_to_its_6_nearest_O_Å": [1.905, 1.916, 1.928]}, "charge_-1": {"change_in_formation_energy_meV": [-76, 0, 69], "mean_distance_from_Co_to_its_6_nearest_O_Å": [2.008, 2.02, 2.033]}, "(+1/0)_above_the_valence_band_eV": [null, 0.343, null], "(0/-1)_above_the_valence_band_eV": [1.244, 1.11, 0.983]}, "biaxial_strain_on_(0 0 1)": {"strain_%": [-2.0, -1.0, 0.0, 1.0, 2.0], "stress_GPa": [-6.99, -3.38, 0.0, 3.14, 6.02], "volume_change_per_unit_strain": 1.32, "band_gap_eV": [3.184, 3.058, 2.944, 2.844, 2.76], "rise_of_the_valence_top_beyond_its_mean_slope_meV": [-8, -2, 0, -2, -9], "charge_+1": {"change_in_formation_energy_meV": [null, null, 0, null, null], "the_same_at_the_conduction_band_meV": [null, null, 0, null, null], "mean_distance_from_Co_to_its_6_nearest_O_Å": [null, null, 1.9, null, null]}, "charge_0": {"change_in_formation_energy_meV": [-339, -161, 0, 144, 269], "mean_distance_from_Co_to_its_6_nearest_O_Å": [1.9, 1.908, 1.916, 1.924, 1.932]}, "charge_-1": {"change_in_formation_energy_meV": [-120, -55, 0, 46, 83], "mean_distance_from_Co_to_its_6_nearest_O_Å": [2.004, 2.012, 2.02, 2.029, 2.037]}, "(+1/0)_above_the_valence_band_eV": [null, null, 0.343, null, null], "(0/-1)_above_the_valence_band_eV": [1.33, 1.216, 1.11, 1.013, 0.924]}, "uniaxial_stress_along_[1 0 0]": {"strain_%": [-1.0, 0.0, 1.0], "stress_GPa": [-1.34, 0.0, 1.36], "volume_change_per_unit_strain": 0.27, "band_gap_eV": [2.968, 2.944, 2.923], "charge_+1": {"change_in_formation_energy_meV": [null, 0, null], "the_same_at_the_conduction_band_meV": [null, 0, null], "mean_distance_from_Co_to_its_6_nearest_O_Å": [null, 1.9, null]}, "charge_0": {"change_in_formation_energy_meV": [-32, 0, 32], "mean_distance_from_Co_to_its_6_nearest_O_Å": [1.914, 1.916, 1.918]}, "charge_-1": {"change_in_formation_energy_meV": [-8, 0, 12], "mean_distance_from_Co_to_its_6_nearest_O_Å": [2.019, 2.02, 2.022]}, "(+1/0)_above_the_valence_band_eV": [null, 0.343, null], "(0/-1)_above_the_valence_band_eV": [1.134, 1.11, 1.091]}}, "run_times": ["HSE06 relaxation and search for lower states of the perfect supercell, in the DFT code (120 atoms): 27 s on one H200.", "HSE06 relaxation and search for lower states, in the DFT code, 3 runs (120 atoms): 33 to 81 s each on one H100.", "HSE06 relaxations and searches for lower states under strain of the perfect supercell, in the DFT code, 2 runs (120 atoms): 42 to 43 s each on one H200.", "HSE06 relaxations and searches for lower states under strain of the perfect supercell, in the DFT code (120 atoms): 67 s on one H100.", "HSE06 relaxations and searches for lower states under strain, in the DFT code, 3 runs (120 atoms): 184 to 261 s each on one H100.", "DD-r²SCAN relaxation and search for lower states of the perfect supercell, in the DFT code (120 atoms): 31 s on one H200.", "DD-r²SCAN relaxation and search for lower states, in the DFT code, 3 runs (120 atoms): 48 to 72 s each on one H100.", "r²SCAN relaxation and search for lower states of the perfect supercell, in the DFT code (120 atoms): 69 s on 8 vCPUs (AMD EPYC).", "r²SCAN relaxation and search for lower states, in the DFT code, 3 runs (120 atoms): 251 to 422 s each on 8 vCPUs (AMD EPYC, AMD EPYC 9755).", "HSEsol relaxation and search for lower states of the perfect supercell, in the DFT code (120 atoms): 30 s on one H200.", "HSEsol relaxation and search for lower states, in the DFT code, 3 runs (120 atoms): 53 to 60 s each on one H100."]}